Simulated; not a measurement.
{"formula": "La3Ga2Sn3", "space_group": "Cmcm", "property": "Bader charges", "method": {"name": "r²SCAN, with Bader's analysis of the density", "program": "our DFT code", "known_error": "In our tests on over 100 crystals, our DFT code's and VASP's mean charges of an element differed by 0.01 e in the median, and by about 0.3 e at most, in perchlorates, where our DFT code's match a calculation with all the electrons."}, "notes": ["Sites are numbered by element in the order of the structure's list, and are given only where an element's atoms differ by 0.05 e or more.", "A Bader charge is not an oxidation state: in a salt it's usually smaller, and in an alloy it also counts how the atoms share the space.", "Our own script averages the atoms' charges, and gives any maximum of the density on a bond between two like atoms of a non-metal or metalloid to those atoms.", "Electrons between the atoms, as in an electride, count as an atom's unless the density has a maximum there.", "The values leave out spin–orbit coupling."], "values": {"mean_charges_e": {"La": 1.35, "Ga": -0.68, "Sn": -0.9}, "charges_of_unlike_sites_e": {"Sn1": -0.75, "Sn2": -0.97}, "mean_basin_volumes_Å3": {"La": 24.7, "Ga": 25.7, "Sn": 31.4}}, "structure": {"cell": {"a": 10.301, "b": 8.311, "c": 10.269}, "sites": [["La", "4c", 0, 0.1409, 0.25], ["La", "8e", 0.2964, 0, 0], ["Ga", "8f", 0, 0.192, 0.5492], ["Sn", "4c", 0, 0.5332, 0.25], ["Sn", "8g", 0.1966, 0.79, 0.25]], "relaxed_in": "r²SCAN", "starting_structure": "a guess, made by putting other elements into another crystal's structure, and relaxing or resizing it with learned potentials"}, "ground_state": {"method": "r²SCAN", "program": "our DFT code", "energy_above_hull_meV_per_atom": 14, "magnetic_order": "none"}, "run_times": {"this_property": ["Our DFT code, r²SCAN single point with Bader charges (16 atoms, 192 k-points): 18 s on 16 vCPUs (AMD EPYC)."]}}